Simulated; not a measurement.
{"what": "One Ar atom of 25 eV hits amorphous SiO₂ with 4.1 Si–CH₃ per nm², along the normal, as an ion from a plasma would", "aimed_at": "point 1 of an evenly scattered sequence", "series": "Other records change one of the energy, the projectile, the angle, the aim and the surface.", "method": "Born–Oppenheimer dynamics on r²SCAN forces from plane-wave PAW DFT in VASP, at a cutoff of 400 eV, with the PAW files O_GW_new, Si_GW, H_GW, C_GW_new and Ar_GW, the Γ point, Gaussian smearing of 0.08 eV and no dipole correction. Our script moved the atoms by velocity Verlet, with a varying time step. The slab was relaxed in r²SCAN, to forces of 0.09 eV/Å, and starts at rest, with no thermal or zero-point motion. The Ar arrives as a neutral atom with 25 eV far from the surface, and stands for an ion that has been neutralised on its way in. The atoms at the slab's back are on weak springs, with friction and a mass of at least 16 daltons, so that they take up the shock as a deep solid would. Atoms over 6.8 Å to the side of the first contact have a weaker friction, which takes up what would have spread sideways, unless the projectile has touched them or they're off their sites. Spin-polarised states are tried as atoms come loose. They're also tried every 70 steps while a bond is broken. From 498 fs on, up to 32 more trials come every four steps while a recoil of B, C, N, O, S, Se, Mo or W that has been torn from its bonds has no moment, or has come back with a high spin (when a lower one is tried), and up to 20 of them every ten steps while a bond is broken and there's no spin. A torn recoil counts as loose. If a trial's state is lower, and the atom or group that gains the moment is loose, that gets the difference back as motion, having been pulled back by too high a state. Otherwise the difference is lost. Whatever comes clear of the slab is taken out of the cell, and its energy is corrected for the rest of its way by calculating it and the slab apart. The run ends 60 fs after the last atom had 1 eV or was on its way out, or at a limit of time or steps. It goes on for up to 510 fs after the hardest collision while a halogen, or a projectile heavier than He, is driven in and most of the energy is potential, since it may then rebound. This one reached its limit at 498 fs, and was continued while something was on its way out, for up to half as long again. If a bond has changed, an atom other than H is over 2 Å from its place, or the slab has gained or lost an atom, it's then relaxed with its back held, which is a sudden quench.", "surface": "The slab was cut from a glass that the learned potential PET-MAD-S 1.6 quenched from the melt, and that r²SCAN+rVV10 relaxed to zero stress. Its lower part is held, and the cut bonds there are capped with H or OH. That potential chose which silanols to condense, and annealed the top, and r²SCAN+rVV10 then chose among several forms. CH₃ took the place of every silanol's OH, and one Si bears two. This is one patch of 1.5 nm² of one glass, whose sites differ from each other and from other patches'. It has strained small rings, and hollows about 5 Å deep. Its CH₃ are crowded, so taking one off can also release strain. For this impact it was repeated sideways, to 2 times the area. The cell is Si₅₈C₁₂O₁₀₈H₄₈, over 290 Å², and 11.3 Å thick. Here only 38 atoms count as its back, and the rest are free.", "known_errors": "This is one trajectory, and no yield or mean. The first collision changes smoothly with the aim and the energy, but what leaves and what damage stays can change wholly with a shift of a few tenths of an Å, as a real surface's vibrations would bring. The surface is undamaged, where one under a plasma is soon disordered. The electrons stay in their ground state, so an ion's neutralisation energy and any heating of the electrons are left out. Along the part of its path that lies no more than 1 Å outside the slab, Lindhard and Scharff's formula puts the projectile's loss to them at 2.2 eV (9% of its energy), which is only a rough guide for so slow an atom, and ignores the slab's gap, which should lessen it. The usual cells' sizes and frictions were tested with the learned potential NEP89 and a ZBL repulsion, on 780 impacts of Ar at 25 to 75 eV on 13 surfaces, against cells of about 800 to 1,500 atoms, which for the amorphous ones were wider but no deeper. The projectile's fate was the same in 97%, and the energy that it kept differed by a mean 0.4% of the impact's. Where either cell lost an atom off its top, both lost as many in about 70%. The counts of broken bonds differed by 28% of their mean. This sort of impact hasn't been checked against measurements.", "doubts": ["Some of these results are doubtful; see the notes after them."], "depths": "Depths count down from the host's top, which is the highest atom of its own elements in the slab at rest, outside any loose molecule, and are negative above that. Bonds are judged by distance.", "first_atoms_near_the_line_of_flight_in_r²SCAN": [{"atom": "H", "depth_Å": -1.21, "off_the_line_by_Å": 0.98, "bonded_to": "1 C", "its_shortest_bond_Å": 1.09, "Bader_charge_e": 0.07}, {"atom": "H", "depth_Å": -1.36, "off_the_line_by_Å": 1.54, "bonded_to": "1 C", "its_shortest_bond_Å": 1.1, "Bader_charge_e": 0.05}, {"atom": "C", "depth_Å": -1.01, "off_the_line_by_Å": 1.72, "bonded_to": "1 Si and 3 H", "its_shortest_bond_Å": 1.09, "Bader_charge_e": -0.86}, {"atom": "H", "depth_Å": -1.05, "off_the_line_by_Å": 1.84, "bonded_to": "1 C", "its_shortest_bond_Å": 1.1, "Bader_charge_e": 0.07}], "outcome_in_r²SCAN": "The Ar is reflected, and keeps 1.14 eV (4.6% of its energy). Nothing else leaves within 575 fs. No bond is left broken or new.", "the_trajectory_in_r²SCAN": {"fs": 575, "steps": 473, "the_projectile's_greatest_depth_Å": 3.87, "its_closest_approaches_Å": {"C": 2.1, "H": 1.81, "O": 2.28, "Si": 1.87}, "what_came_clear": [{"what": "Ar", "through": "the top", "clear_after_fs": 575, "kinetic_energy_far_away_eV": 1.14, "degrees_from_the_normal": 41, "turned_by_degrees": 139, "cost_of_the_rest_of_its_way_when_taken_out_eV": 0.01}], "greatest_kinetic_energy_of_one_of_the_slab's_atoms_eV": {"O": {"in_the_trajectory": 0.72, "from_a_head-on_collision_of_two_free_atoms": 20.42}, "Si": {"in_the_trajectory": 1.88, "from_a_head-on_collision_of_two_free_atoms": 24.24}, "C": {"in_the_trajectory": 4.09, "from_a_head-on_collision_of_two_free_atoms": 17.77}, "H": {"in_the_trajectory": 0.68, "from_a_head-on_collision_of_two_free_atoms": 2.4}}, "where_the_energy_is_at_the_end_eV": {"the_motion_of_all_that_left": 1.14, "the_motion_of_all_that_stayed": 5.34, "potential_energy": 4.74, "taken_up_by_friction": 15.84, "lost_by_the_total's_error": -2.06}, "some_steps": {"columns": ["fs", "the projectile's depth, Å", "its kinetic energy, eV", "its nearest atom, Å", "the slab's kinetic energy, eV", "the potential energy, eV"], "rows": [[1.2, -3.99, 25.0, "H 2.96", 0.0, 0.0], [7.1, -3.35, 24.78, "H 2.36", 0.0, 0.24], [13.1, -2.7, 23.31, "H 1.90", 0.13, 1.59], [19.4, -2.05, 19.35, "H 1.85", 1.17, 4.5], [26.3, -1.44, 14.64, "H 1.98", 2.7, 7.68], [34.9, -0.79, 10.04, "H 1.81", 7.02, 7.93], [45.2, -0.14, 6.72, "Si 1.90", 8.79, 9.48], [47.5, -0.01, 6.08, "Si 1.87", 8.2, 10.72], [124.0, 2.49, 5.07, "O 3.09", 8.32, 10.79], [255.5, 3.08, 2.04, "O 2.98", 8.19, 9.83], [389.3, 0.08, 0.68, "H 2.21", 6.96, 7.85], [567.9, -2.96, 1.15, "H 3.22", 5.13, 5.1]]}}, "the_hardest_collision": {"about": "The step with the greatest force on the projectile, before anything had left. Its potential energy counts from the slab at rest and the projectile far away, and is a single point in each method on r²SCAN's structures.", "fs": 47.5, "depth_Å": -0.01, "nearest_atom": "Si", "distance_Å": 1.87, "r²SCAN_force_eV_per_Å": 10.0, "the_projectile's_kinetic_energy_eV": 6.08, "potential_energy_eV": {"r²SCAN": 10.72, "r²SCAN+rVV10": 10.51, "PBEsol": 10.06, "RPBE": 11.44}, "the_methods'_spread": "1.38 eV, which is 6% of the impact's energy"}, "starting_structure": {"about": "36 atoms at and beneath the first contact, relaxed in r²SCAN. All places are in Cartesian Å, with x and y from the aim, and z from the host's top. The line of flight crosses x = y = 0 at z = 3.84.", "cell": [[11.864, 12.041, 0.0], [-12.232, 12.041, 0.0], [0.0, 0.0, 25.3]], "r²SCAN_gap_on_these_k-points_eV": 6.16, "atoms": ["H -0.20 -2.43 1.82", "H 3.97 0.93 1.70", "H -0.04 1.54 1.36", "H 0.41 -0.89 1.21", "H -1.31 -1.29 1.05", "H 3.80 -2.64 1.04", "C -0.29 -1.70 1.01", "C 4.56 0.92 0.78", "H 4.60 -0.10 0.40", "H 2.32 -0.50 0.37", "C -0.29 1.67 0.30", "H -0.65 2.70 0.18", "H -1.11 0.99 0.05", "O 2.33 2.50 -0.42", "Si 3.93 2.18 -0.43", "O -1.22 -3.77 -0.48", "Si -0.07 -2.63 -0.55", "O 1.34 -3.48 -0.61", "C 2.07 -0.22 -0.66", "H -0.31 4.63 -0.72", "Si 1.17 1.38 -0.80", "Si 2.90 -3.80 -0.95", "H 1.51 -1.01 -1.13", "H 3.00 -0.15 -1.23", "O -0.39 -1.75 -1.93", "O 4.30 1.79 -2.02", "O 3.32 -2.68 -2.05", "O 0.65 1.47 -2.36", "O -1.07 3.40 -2.86", "O 0.52 -3.65 -3.40", "Si 0.16 -2.07 -3.43", "Si 0.25 2.59 -3.44", "Si 3.03 -2.14 -3.54", "O 1.61 -1.33 -3.63", "O -0.88 -1.85 -4.65", "O -0.14 1.99 -4.90"]}, "notes_on_the_results": {"doubts": ["The total energy rose by up to 2.07 eV (8% of the impact's energy).", "The run reached its limit of steps at 498 fs, and was stopped at 575, so more might yet have happened."]}, "run_times": ["r²SCAN relaxation in VASP, 2 runs (226 atoms): 3,784 to 5,189 s each on 32 vCPUs (AMD EPYC).", "single points of a free atom or molecule in VASP, in several spin states (r²SCAN) (1 atoms): 32 s on 16 vCPUs (AMD EPYC).", "a leg of a r²SCAN trajectory in VASP, 9 runs (227 atoms): 1,838 to 7,543 s each on 32 vCPUs (AMD EPYC, Intel Xeon).", "single points in VASP (r²SCAN, r²SCAN+rVV10, PBEsol, RPBE), 2 runs (226 to 227 atoms): 678 to 1,049 s each on 32 vCPUs (AMD EPYC).", "single points of a free atom or molecule in VASP, in several spin states (r²SCAN, r²SCAN+rVV10, PBEsol, RPBE) (1 atoms): 54 s on 16 vCPUs (AMD EPYC).", "r²SCAN single point in VASP, with Bader's charges by critic2 (226 atoms): 591 s on 32 vCPUs (Intel Xeon)."]}